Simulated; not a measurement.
{"property": "nucleation of a metal on a surface: a small cluster, flat against heaped", "metal": "Ir", "atoms": 5, "substrate": "monolayer MoTe₂", "series": ["Ir clusters on monolayer MoTe₂, by the number of atoms", "Clusters of 5 atoms on monolayer MoTe₂, by the metal", "Clusters of 5 Ir atoms, by the substrate"], "slab": "It's one free-standing layer. Its cell has 48 atoms.", "method": "Plane-wave PAW DFT, with a dipole correction, a 2×2 k-mesh and 0.03 eV of Gaussian smearing, from which the energies are extrapolated to none. r²SCAN+rVV10 (cutoff 570 eV) chose the structures. PBEsol (420 eV) and rev-vdW-DF2 (420 eV) relaxed those again wherever they give a value, with no wider search. Each of these has its own lattice constant. In the DFT code each final energy had a search for lower electronic states with collinear spins, which doesn't try every magnetic order. There is no spin–orbit, zero-point or thermal term, and no vibrations were calculated. The free atom is in each method's lowest state, which needn't be the real atom's.", "search": "The learned potentials PET-MAD-S v1.6.0 and PET-OMat-S v1.0.0 (with D3) and a third one relaxed 510 random, grown and altered starts, and any that split or came within 4.3 Å of its periodic image was dropped. r²SCAN+rVV10 at 450 eV on a 1×1 k-mesh shifted off Γ began to relax 21 of their low structures, and went on with 4, of which 2 had the full settings. A potential also chose some of the relaxations' steps, but every structure here ends on DFT's own forces (at most 0.06 eV/Å, or 0.08 in the other relaxed methods).", "definitions": "A cluster is heaped if an atom sits on top of others, or stands over 1.2 Å above one and clearly further from the slab, so an upright one counts. Any other is called flat, and can be tilted, puckered or even three-dimensional. Either may be a saddle. One under which a bond of the slab has parted counts apart, as reacted. Reactions, alloying and defects weren't searched for. But for their difference, the energies are of the lower of flat and heaped, and a positive binding is a gain.", "known_errors": "This method missed our own marks against measurements. In r²SCAN+rVV10, dimers' binding on metals had a median error of 47% (0.09 eV; always guessing the measured median gives 34%), too strong in 6 of 14, with the right sign in 10 of 11 changes over 0.1 eV. Lone atoms' binding, nearly all on metals, had a median error of 26% (0.53 eV; always guessing the measured median gives 15%), too strong in 21 of 26, with the right sign in 48 of 62 changes over 0.1 eV. Whether the flat cluster of six is the lower gave the observed wetting in 50 of 59 pairs, and wrongly said 'wets' in 9 and 'does not wet' in 0, while guessing that metals alone are wetted gets 50. No nitride, silica or passivated face was among these. A search of twice the effort from another seed, on 25 random pairs of this sort, ended over 0.1 eV lower for 8 of 129 structures and as much higher for 1 (by at most 1.2 eV, or 11% of that one's binding against free atoms). It found 6 forms that the first hadn't, and missed 3. With a denser mesh (and a metal one layer thicker) or a wider sheet, the binding per atom of 12 clusters of four against free atoms moved by at most 0.09 eV (2%). Heaped less flat moved by at most 0.11 eV (10% of its mean size), but for one case whose new search missed the lowest heap, by 2.0 eV.", "doubts": ["Some of these results are doubtful; see the notes after them."], "note": "Its flat form's atoms differ in height by 1.0 Å, so that form isn't a level layer.", "energies_eV": {"heaped less flat, for the whole cluster (positive if flat is lower)": {"r²SCAN+rVV10": -1.29, "PBEsol": -1.32, "rev-vdW-DF2": -1.34}, "binding per atom, against lone adatoms": {"r²SCAN+rVV10": 1.3, "PBEsol": 1.31, "rev-vdW-DF2": 1.33}, "binding of the last atom, against a lone adatom": {"r²SCAN+rVV10": 1.81, "PBEsol": 1.81, "rev-vdW-DF2": 1.93}, "energy per atom over the bulk metal": {"r²SCAN+rVV10": 2.84, "PBEsol": 2.81, "rev-vdW-DF2": 2.73}, "binding per atom, against free atoms": {"r²SCAN+rVV10": 4.74, "PBEsol": 5.57, "rev-vdW-DF2": 4.98}, "binding against two clusters, of 3 and 2 atoms": {"r²SCAN+rVV10": 3.56, "PBEsol": 3.61, "rev-vdW-DF2": 3.54}}, "agreement_on_the_sign": {"heaped less flat, for the whole cluster (positive if flat is lower)": "all 3 methods agree", "binding per atom, against lone adatoms": "all 3 methods agree"}, "structures_in_r²SCAN+rVV10": {"surface_cell_ang": [[14.16, 0.0], [7.08, 12.26]], "flat": {"shape": "three-dimensional", "raised_atoms": 0, "distances_between_neighbours_ang": [2.45, 2.49, 2.5, 2.55, 2.64, 2.75, 2.91], "each_atom's_nearest_in_the_slab_ang": ["Te 2.52", "Te 2.60", "Te 2.51", "Te 2.46, Te 2.54, Te 2.67", "Te 2.48, Te 2.49, Te 2.64"], "heights_over_the_clean_slab's_highest_atom_but_H_ang": [2.02, 2.13, 2.26, 1.27, 1.23], "largest_move_of_a_slab_atom_but_H_ang": 0.4, "bader_charge_e": -1.35, "atoms'_Hirshfeld_moments_muB": [0.7, 1.1, 0.8, 0.2, 0.1], "moment_of_the_cell_muB": 3.0, "highest_filled_and_lowest_empty_level_on_the_mesh_from_the_vacuum_eV": [-4.88, -4.51], "binding_within_the_cluster_lifted_off_and_frozen_eV": 15.35, "binding_of_that_frozen_cluster_to_the_slab_eV": 7.04, "distance_to_its_periodic_image_ang": 9.8, "atoms_from_its_middle_ang": ["Ir -0.53 -0.73 0.24", "Ir 1.65 0.40 0.35", "Ir -0.44 1.75 0.48", "Ir 2.00 -1.97 -0.51", "Ir -2.69 0.56 -0.55"], "nearest_slab_atoms_ang": ["Te 0.25 -1.26 -2.10", "Te -1.13 1.92 -1.93", "Te -3.13 -1.58 -1.74", "Te 4.13 -1.26 -1.70", "Te 2.31 1.74 -1.77", "Te -4.80 1.73 -1.63", "Te 2.22 -4.37 -1.65", "Mo -3.02 0.65 -3.51", "Mo 2.29 -2.35 -3.54"]}, "heaped": {"shape": "three-dimensional", "raised_atoms": 1, "distances_between_neighbours_ang": [2.4, 2.53, 2.53, 2.55, 2.55, 2.56, 2.56, 3.24], "each_atom's_nearest_in_the_slab_ang": ["Te 2.47, Te 2.54, Te 2.60", "Te 3.61", "Te 2.58", "Te 2.47, Te 2.54, Te 2.60", "Te 2.58"], "heights_over_the_clean_slab's_highest_atom_but_H_ang": [1.23, 3.15, 2.1, 1.23, 2.1], "largest_move_of_a_slab_atom_but_H_ang": 0.44, "bader_charge_e": -1.06, "atoms'_Hirshfeld_moments_muB": [0.1, 0.3, 0.1, 0.1, 0.1], "moment_of_the_cell_muB": 1.0, "highest_filled_and_lowest_empty_level_on_the_mesh_from_the_vacuum_eV": [-4.6, -4.24], "binding_within_the_cluster_lifted_off_and_frozen_eV": 16.48, "binding_of_that_frozen_cluster_to_the_slab_eV": 7.2, "distance_to_its_periodic_image_ang": 10.8, "atoms_from_its_middle_ang": ["Ir 0.09 1.92 -0.73", "Ir 0.53 0.31 1.19", "Ir -1.76 0.37 0.13", "Ir 1.71 -0.88 -0.73", "Ir -0.56 -1.71 0.14"], "nearest_slab_atoms_ang": ["Te 0.16 0.09 -2.40", "Te -1.72 3.31 -1.86", "Te 2.01 -3.14 -1.86", "Te -3.29 0.16 -1.94", "Te -1.51 -2.92 -1.94", "Te 2.03 3.24 -1.84", "Te 3.82 0.14 -1.84", "Mo 0.21 2.34 -3.76", "Mo 2.13 -0.99 -3.76"]}}, "lone_adatom": {"binding_against_the_free_atom_eV": {"r²SCAN+rVV10": 3.44, "PBEsol": 4.26, "rev-vdW-DF2": 3.66}, "in_r²SCAN+rVV10": {"each_atom's_nearest_in_the_slab_ang": ["Te 2.48, Te 2.48, Te 2.48, Mo 2.79"], "heights_over_the_clean_slab's_highest_atom_but_H_ang": [1.1], "largest_move_of_a_slab_atom_but_H_ang": 0.27, "bader_charge_e": -0.5, "atoms'_Hirshfeld_moments_muB": [0.5], "moment_of_the_cell_muB": 1.0, "highest_filled_and_lowest_empty_level_on_the_mesh_from_the_vacuum_eV": [-4.81, -4.51]}}, "free_atom's_unpaired_electrons": {"r²SCAN+rVV10": 3.0, "PBEsol": 3.0, "rev-vdW-DF2": 3.0, "HSE06+D3(BJ)": 3.0}, "bulk_metal_cohesive_energy_eV": {"r²SCAN+rVV10": 7.58, "PBEsol": 8.38, "rev-vdW-DF2": 7.71}, "clean_slab_in_r²SCAN+rVV10": {"band_edges_from_the_vacuum_on_a_3x3_mesh_through_Gamma_eV": [-5.07, -3.9]}, "other_runs": "Those of the lone adatom, the clean slab and the other references are in this pair's record of two atoms, and each smaller cluster's in its own.", "notes_on_the_results": {"doubts": ["With 2, 3 and 4 Ir a reacted structure lies lower in r²SCAN+rVV10, so the intact ones that the energies use are only metastable.", "The program questioned the state or energy of the heaped cluster of 4 in HSE06+D3(BJ) (unconfirmed_state)."]}, "run_times": ["relaxations with a learned potential, and not DFT, 5 runs (53 atoms): 1 to 15 s each on one shared H100.", "search for a cluster's structures on the learned potential PET-MAD-S v1.6.0 (53 atoms): 185 s on 8 vCPUs (Intel Xeon).", "search for a cluster's structures on the learned potential PET-OMat-S v1.0.0 (53 atoms): 186 s on 8 vCPUs (Intel Xeon).", "r²SCAN+rVV10 points of a first look at a cluster, in the DFT code, 10 runs (53 atoms): 159 to 793 s each on 8 vCPUs (AMD EPYC, AMD EPYC 9755, Intel Xeon).", "r²SCAN+rVV10 points of a first look at a cluster (first steps chosen on PET-MAD-S v1.6.0, corrected to them), in the DFT code, 5 runs (53 atoms): 513 to 811 s each on 8 vCPUs (AMD EPYC 9755, Intel Xeon).", "r²SCAN+rVV10 points of a first look at a cluster (first steps chosen on PET-OMat-S v1.0.0, corrected to them), in the DFT code, 6 runs (53 atoms): 341 to 841 s each on 8 vCPUs (AMD EPYC, AMD EPYC 9755, Intel Xeon).", "r²SCAN+rVV10 points that relax a cluster, in the DFT code (53 atoms): 175 s on 8 vCPUs (AMD EPYC).", "r²SCAN+rVV10 points that relax a cluster (first steps chosen on PET-MAD-S v1.6.0, corrected to them), in the DFT code (53 atoms): 613 s on 8 vCPUs (AMD EPYC 9755).", "r²SCAN+rVV10 points that relax a cluster (first steps chosen on PET-OMat-S v1.0.0, corrected to them), in the DFT code, 2 runs (53 atoms): 229 to 274 s each on 8 vCPUs (AMD EPYC).", "r²SCAN+rVV10 points that relax a cluster, with the search for lower states, in the DFT code (53 atoms): 725 s on 16 vCPUs (AMD EPYC).", "r²SCAN+rVV10 points that relax a cluster, with the search for lower states (first steps chosen on PET-OMat-S v1.0.0, corrected to them), in the DFT code (53 atoms): 1,244 s on 16 vCPUs (Intel Xeon 6975P-C).", "PBEsol points that relax a cluster, with the search for lower states, in the DFT code (53 atoms): 451 s on 16 vCPUs (Intel Xeon).", "rev-vdW-DF2 points that relax a cluster, with the search for lower states, in the DFT code (53 atoms): 673 s on 16 vCPUs (AMD EPYC 9755).", "r²SCAN+rVV10 single points of a cluster lifted off its slab, with the search for lower states, in the DFT code, 2 runs (5 atoms): 977 to 1,142 s each on 8 vCPUs (AMD EPYC 9755).", "PBEsol points that relax a cluster, with the search for lower states (first steps chosen on PET-OMat-S v1.0.0, corrected to them), in the DFT code (53 atoms): 216 s on 16 vCPUs (AMD EPYC).", "rev-vdW-DF2 points that relax a cluster, with the search for lower states (first steps chosen on PET-OMat-S v1.0.0, corrected to them), in the DFT code (53 atoms): 221 s on 16 vCPUs (AMD EPYC)."]}